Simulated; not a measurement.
{"formula": "Ra2InNbO6", "space_group": "Fm-3m", "property": "Bader charges", "method": {"name": "r²SCAN, with Bader's analysis of the density", "program": "our DFT code", "known_error": "In our tests on over 100 crystals, our DFT code's and VASP's mean charges of an element differed by 0.01 e in the median, and by about 0.3 e at most, in perchlorates, where our DFT code's match a calculation with all the electrons."}, "notes": ["A Bader charge is not an oxidation state: in a salt it's usually smaller, and in an alloy it also counts how the atoms share the space.", "Our own script averages the atoms' charges, and gives any maximum of the density on a bond between two like atoms of a non-metal or metalloid to those atoms.", "The values leave out spin–orbit coupling.", "The remaining notes are on the crystal's structure and ground state.", "Nearly all the compounds of Ra from which the hull is built are copies of like elements' compounds, so a missing competing phase is likelier than usual.", "In a wide-gap oxide of Ti, V, Nb, Ta, Mo or W, the gap in r²SCAN is typically 0 to 15% below the measured edge of absorption, by our tests."], "values": {"mean_charges_e": {"Ra": 1.63, "In": 1.96, "Nb": 2.83, "O": -1.34}, "mean_basin_volumes_Å3": {"Ra": 24.4, "In": 11.4, "Nb": 8.9, "O": 13.2}}, "structure": {"cell": {"a": 8.398}, "sites": [["Ra", "8c", 0.25, 0.25, 0.25], ["In", "4a", 0, 0, 0], ["Nb", "4b", 0.5, 0.5, 0.5], ["O", "24e", 0.2613, 0, 0]], "relaxed_in": "r²SCAN", "starting_structure": "a guess, made by putting other elements into another crystal's structure, with its cell estimated from like compounds, by learned potentials and a fit to DFT's volumes"}, "ground_state": {"method": "r²SCAN", "program": "our DFT code", "energy_above_hull_meV_per_atom": 0, "magnetic_order": "none"}, "run_times": {"this_property": ["Our DFT code, r²SCAN single point with Bader charges (10 atoms, 7×7×7 k-mesh): 8 s on 4 vCPUs (AMD EPYC)."]}}